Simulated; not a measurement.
{"property": "nucleation of a metal on a surface: a small cluster, flat against heaped", "metal": "Mn", "atoms": 4, "substrate": "bare MgO(100)", "series": ["Mn clusters on bare MgO(100), by the number of atoms", "Clusters of 4 atoms on bare MgO(100), by the metal", "Clusters of 4 Mn atoms, by the substrate"], "slab": "The slab was cut from the bulk crystal, with 3 planes, of which the lowest is held. Its back is bare and relaxed. Its cell has 96 atoms.", "method": "Plane-wave PAW DFT, with a dipole correction, a 2×2 k-mesh shifted off Γ and 0.03 eV of Gaussian smearing, from which the energies are extrapolated to none. r²SCAN+rVV10 (cutoff 570 eV) chose the structures. PBEsol (510 eV) and rev-vdW-DF2 (510 eV) relaxed those again wherever they give a value, with no wider search. All are on r²SCAN+rVV10's lattice. HSE06+D3(BJ) (510 eV) gives single points on r²SCAN+rVV10's structures. In the DFT code each final energy had a search for lower electronic states with collinear spins, which doesn't try every magnetic order. There is no spin–orbit, zero-point or thermal term, and no vibrations were calculated. The free atom is in each method's lowest state, which needn't be the real atom's.", "search": "The learned potentials PET-MAD-S v1.6.0 and PET-OMat-S v1.0.0 (with D3) and a third one relaxed 450 random, grown and altered starts, and any that split or came within 4.3 Å of its periodic image was dropped. r²SCAN+rVV10 at 450 eV on a 1×1 k-mesh shifted off Γ began to relax 20 of their low structures, and went on with 8, of which 2 had the full settings. A potential also chose some of the relaxations' steps, but every structure here ends on DFT's own forces (at most 0.06 eV/Å, or 0.08 in the other relaxed methods).", "definitions": "A cluster is heaped if an atom sits on top of others, or stands over 1.2 Å above one and clearly further from the slab, so an upright one counts. Any other is called flat, and can be tilted, puckered or even three-dimensional. Either may be a saddle. One under which a bond of the slab has parted counts apart, as reacted. Reactions, alloying and defects weren't searched for. But for their difference, the energies are of the lower of flat and heaped, and a positive binding is a gain.", "known_errors": "This method missed our own marks against measurements. In r²SCAN+rVV10, dimers' binding on metals had a median error of 47% (0.09 eV; always guessing the measured median gives 34%), too strong in 6 of 14, with the right sign in 10 of 11 changes over 0.1 eV. Lone atoms' binding, nearly all on metals, had a median error of 26% (0.53 eV; always guessing the measured median gives 15%), too strong in 21 of 26, with the right sign in 48 of 62 changes over 0.1 eV. Whether the flat cluster of six is the lower gave the observed wetting in 50 of 59 pairs, and wrongly said 'wets' in 9 and 'does not wet' in 0, while guessing that metals alone are wetted gets 50. No nitride, silica or passivated face was among these. A search of twice the effort from another seed, on 25 random pairs of this sort, ended over 0.1 eV lower for 8 of 129 structures and as much higher for 1 (by at most 1.2 eV, or 11% of that one's binding against free atoms). It found 6 forms that the first hadn't, and missed 3. With a denser mesh (and a metal one layer thicker) or a wider sheet, the binding per atom of 12 clusters of four against free atoms moved by at most 0.09 eV (2%). Heaped less flat moved by at most 0.11 eV (10% of its mean size), but for one case whose new search missed the lowest heap, by 2.0 eV.", "doubts": ["Some of these results are doubtful; see the notes after them."], "energies_eV": {"heaped less flat, for the whole cluster (positive if flat is lower)": {"r²SCAN+rVV10": -0.03, "PBEsol": -0.32, "rev-vdW-DF2": -0.34, "HSE06+D3(BJ)": 0.2}, "binding per atom, against lone adatoms": {"r²SCAN+rVV10": 0.72, "PBEsol": 1.05, "rev-vdW-DF2": 0.86, "HSE06+D3(BJ)": 0.52}, "binding of the last atom, against a lone adatom": {"r²SCAN+rVV10": 1.33, "PBEsol": 1.99, "rev-vdW-DF2": 1.66}, "binding per atom, against free atoms": {"r²SCAN+rVV10": 1.7, "PBEsol": 2.11, "rev-vdW-DF2": 1.72, "HSE06+D3(BJ)": 1.41}, "binding against two clusters, of 2 and 2 atoms": {"r²SCAN+rVV10": 1.52, "PBEsol": 2.63, "rev-vdW-DF2": 2.28, "HSE06+D3(BJ)": 1.52}}, "agreement_on_the_sign": {"heaped less flat, for the whole cluster (positive if flat is lower)": "the methods disagree", "binding per atom, against lone adatoms": "all 4 methods agree"}, "structures_in_r²SCAN+rVV10": {"surface_cell_ang": [[11.87, 0.0], [0.0, 11.87]], "flat": {"shape": "planar", "raised_atoms": 0, "distances_between_neighbours_ang": [2.6, 2.6, 2.6, 2.6], "each_atom's_nearest_in_the_slab_ang": ["O 2.12", "O 2.12", "O 2.12", "O 2.12"], "heights_over_the_clean_slab's_highest_atom_but_H_ang": [2.14, 2.14, 2.14, 2.14], "largest_move_of_a_slab_atom_but_H_ang": 0.11, "bader_charge_e": -0.06, "atoms'_Hirshfeld_moments_muB": [4.6, -4.6, -4.6, 4.6], "moment_of_the_cell_muB": 0.0, "highest_filled_and_lowest_empty_level_on_the_mesh_from_the_vacuum_eV": [-3.9, -3.06], "binding_within_the_cluster_lifted_off_and_frozen_eV": 3.12, "binding_of_that_frozen_cluster_to_the_slab_eV": 3.64, "distance_to_its_periodic_image_ang": 9.3, "atoms_from_its_middle_ang": ["Mn -1.30 -1.30 0.00", "Mn -1.30 1.30 0.00", "Mn 1.30 -1.30 0.00", "Mn 1.30 1.30 0.00"], "nearest_slab_atoms_ang": ["O -1.51 -1.51 -2.10", "O 1.51 -1.51 -2.10", "O -1.51 1.51 -2.10", "O 1.51 1.51 -2.10", "Mg 0.00 0.00 -2.19", "Mg -3.06 0.00 -2.13", "Mg 0.00 -3.06 -2.13", "Mg 3.07 0.00 -2.13", "Mg 0.00 3.07 -2.13", "Mg -3.01 -3.01 -2.16", "Mg -3.01 3.01 -2.16", "Mg 3.01 3.01 -2.16", "Mg 3.01 -3.01 -2.16"]}, "heaped": {"shape": "three-dimensional", "raised_atoms": 1, "distances_between_neighbours_ang": [2.55, 2.55, 2.65, 2.65, 2.67], "each_atom's_nearest_in_the_slab_ang": ["O 2.03", "O 2.05", "O 2.03", "Mg 4.08"], "heights_over_the_clean_slab's_highest_atom_but_H_ang": [2.1, 2.07, 2.1, 4.0], "largest_move_of_a_slab_atom_but_H_ang": 0.14, "bader_charge_e": -0.05, "atoms'_Hirshfeld_moments_muB": [4.2, 4.2, 4.2, -4.8], "moment_of_the_cell_muB": 8.0, "highest_filled_and_lowest_empty_level_on_the_mesh_from_the_vacuum_eV": [-3.34, -2.77], "binding_within_the_cluster_lifted_off_and_frozen_eV": 3.73, "binding_of_that_frozen_cluster_to_the_slab_eV": 3.06, "distance_to_its_periodic_image_ang": 9.2, "atoms_from_its_middle_ang": ["Mn -0.80 1.59 -0.47", "Mn -1.05 -1.04 -0.50", "Mn 1.59 -0.80 -0.47", "Mn 0.26 0.26 1.43"], "nearest_slab_atoms_ang": ["O -1.02 1.97 -2.45", "O 1.97 -1.03 -2.45", "O -1.08 -1.08 -2.55", "Mg 0.50 0.50 -2.63", "Mg -2.62 0.43 -2.52", "Mg 0.43 -2.62 -2.52", "Mg -2.58 -2.58 -2.62", "Mg 0.50 3.47 -2.58", "Mg 3.47 0.50 -2.58", "Mg -2.55 3.45 -2.60", "Mg 3.46 -2.56 -2.60"]}}, "states_in_HSE06+D3(BJ)": {"flat": {"moment_of_the_cell_muB": 0.0, "highest_filled_and_lowest_empty_level_on_the_mesh_from_the_vacuum_eV": [-3.85, -2.84]}, "heaped": {"moment_of_the_cell_muB": 8.0, "highest_filled_and_lowest_empty_level_on_the_mesh_from_the_vacuum_eV": [-3.38, -2.48]}, "clean slab": {"band_edges_from_the_vacuum_on_a_2x2_mesh_through_Gamma_eV": [-6.11, -1.22]}, "D3's_part_of_heaped_less_flat_which_can_jump_with_coordination_eV": 0.23}, "lone_adatom": {"binding_against_the_free_atom_eV": {"r²SCAN+rVV10": 0.98, "PBEsol": 1.05, "rev-vdW-DF2": 0.86, "HSE06+D3(BJ)": 0.89}, "in_r²SCAN+rVV10": {"each_atom's_nearest_in_the_slab_ang": ["O 2.03"], "heights_over_the_clean_slab's_highest_atom_but_H_ang": [2.2], "largest_move_of_a_slab_atom_but_H_ang": 0.17, "bader_charge_e": 0.01, "atoms'_Hirshfeld_moments_muB": [4.9], "moment_of_the_cell_muB": 5.0, "highest_filled_and_lowest_empty_level_on_the_mesh_from_the_vacuum_eV": [-3.88, -2.17]}}, "free_atom's_unpaired_electrons": {"r²SCAN+rVV10": 5.0, "PBEsol": 5.0, "rev-vdW-DF2": 5.0, "HSE06+D3(BJ)": 5.0}, "clean_slab_in_r²SCAN+rVV10": {"band_edges_from_the_vacuum_on_a_2x2_mesh_through_Gamma_eV": [-5.46, -1.36]}, "other_runs": "Those of the lone adatom, the clean slab and the other references are in this pair's record of two atoms, and each smaller cluster's in its own.", "notes_on_the_results": {"doubts": ["The program questioned the state or energy of the heaped cluster in HSE06+D3(BJ) (dispersion_reference_change)."]}, "run_times": ["relaxations with a learned potential, and not DFT, 5 runs (100 atoms): 1 to 17 s each on one shared H100.", "search for a cluster's structures on the learned potential PET-MAD-S v1.6.0 (100 atoms): 543 s on 8 vCPUs (AMD EPYC).", "search for a cluster's structures on the learned potential PET-OMat-S v1.0.0 (100 atoms): 1,102 s on 8 vCPUs (AMD EPYC).", "r²SCAN+rVV10 points of a first look at a cluster, in the DFT code, 5 runs (100 atoms): 236 to 308 s each on 8 vCPUs (AMD EPYC, AMD EPYC 9755).", "r²SCAN+rVV10 points of a first look at a cluster (first steps chosen on PET-MAD-S v1.6.0, corrected to them), in the DFT code, 7 runs (100 atoms): 247 to 479 s each on 8 vCPUs (AMD EPYC, Intel Xeon).", "r²SCAN+rVV10 points of a first look at a cluster (first steps chosen on PET-OMat-S v1.0.0, corrected to them), in the DFT code, 8 runs (100 atoms): 222 to 538 s each on 8 vCPUs (AMD EPYC, AMD EPYC 9755, Intel Xeon).", "r²SCAN+rVV10 points that relax a cluster, in the DFT code, 4 runs (100 atoms): 226 to 1,343 s each on 8 vCPUs (Intel Xeon).", "r²SCAN+rVV10 points that relax a cluster (first steps chosen on PET-OMat-S v1.0.0, corrected to them), in the DFT code, 3 runs (100 atoms): 191 to 1,120 s each on 8 vCPUs (AMD EPYC, Intel Xeon).", "r²SCAN+rVV10 points that relax a cluster (first steps chosen on PET-MAD-S v1.6.0, corrected to them), in the DFT code (100 atoms): 1,287 s on 8 vCPUs (AMD EPYC).", "r²SCAN+rVV10 points that relax a cluster, with the search for lower states (first steps chosen on PET-OMat-S v1.0.0, corrected to them), in the DFT code, 2 runs (100 atoms): 817 to 824 s each on 16 vCPUs (AMD EPYC, Intel Xeon).", "PBEsol points that relax a cluster, with the search for lower states (first steps chosen on PET-OMat-S v1.0.0, corrected to them), in the DFT code, 2 runs (100 atoms): 340 to 984 s each on 16 vCPUs (AMD EPYC, Intel Xeon).", "rev-vdW-DF2 points that relax a cluster, with the search for lower states (first steps chosen on PET-OMat-S v1.0.0, corrected to them), in the DFT code, 2 runs (100 atoms): 560 to 571 s each on 16 vCPUs (AMD EPYC, Intel Xeon).", "HSE06+D3(BJ) single point of a cluster on its slab, with the search for lower states, in the DFT code, 2 runs (100 atoms): 83 to 91 s each on one H100.", "r²SCAN+rVV10 single points of a cluster lifted off its slab, with the search for lower states, in the DFT code, 2 runs (4 atoms): 260 to 527 s each on 8 vCPUs (Intel Xeon)."]}